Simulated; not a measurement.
{"formula": "FrGeCl3", "space_group": "R3m", "property": "relaxed structure and formation energy", "method": {"name": "r²SCAN+rVV10", "program": "dft", "known_error": "On compounds with a large volume per atom in our tests, it missed measured formation enthalpies by 0.06 eV per atom and volumes by 1.7% on average."}, "notes": ["A learned potential took the relaxation's first steps, and DFT finished it. No distortion of lower symmetry was looked for, except any that an order of spins or orbitals brings, so the crystal may be unstable against one.", "The values with spin–orbit coupling rest on a further run, with no atom moved. All the others leave it out.", "The hull is built from a list of measured and predicted phases of these elements, in the same method. Most of those were relaxed by a learned potential and then loosely by DFT, which in a few left the potential's cell as it was.", "Nearly all the compounds of Fr from which the hull is built are copies of like elements' compounds, so a missing competing phase is likelier than usual.", "Francium has no stable isotope, so this crystal is radioactive.", "The gap of a halide in r²SCAN+rVV10 is typically 25 to 35% too narrow, by our tests."], "values": {"formation_energy_eV_per_atom": -1.582, "energy_above_hull_meV_per_atom": 0, "band_gap_eV": 2.17, "gap_is_direct": true, "least_direct_gap_eV": 2.17, "density_g_per_cm3": 4.24, "volume_Å3_per_atom": 31.46, "magnetic_order": "none", "formation_energy_with_spin_orbit_eV_per_atom": -1.58, "band_gap_with_spin_orbit_eV": 2.09, "least_direct_gap_with_spin_orbit_eV": 2.09, "dimensions_of_bonding": 3, "is_polar": true, "nearest_neighbours_Å": {"Ge–Cl": 2.38, "Fr–Cl": 3.81}, "neighbours": {"Fr": "12 Cl (3 at 3.81, 6 at 3.83 and 3 at 3.84 Å) [FrCl₁₂ cuboctahedron]", "Ge": "6 Cl (3 at 2.38 and 3 at 3.02 Å) [GeCl₃ trigonal pyramid]", "Cl": "2 Ge at 2.38 and 3.02 Å (175° apart) and 4 Fr (1 at 3.81, 2 at 3.83 and 1 at 3.84 Å)"}, "lowest_mixture_of_other_formulas": [{"formula": "Fr2GeCl6", "space_group": "Fm-3m", "share_of_atoms": 0.9, "formation_energy_eV_per_atom": -1.709, "structure_is_by_analogy": true}, {"formula": "Ge", "share_of_atoms": 0.1}], "energy_above_that_mixture_meV_per_atom": -44}, "structure": {"cell": {"a": 7.637, "c": 9.343}, "sites": [["Fr", "3a", 0, 0, 0], ["Ge", "3a", 0, 0, 0.4862], ["Cl", "9b", 0.1518, 0.8482, 0.3499]], "relaxed_in": "r²SCAN+rVV10", "before_relaxation": {"source": "a guess, made by putting other elements into another crystal's structure, with its cell estimated from like compounds, by learned potentials and a fit to DFT's volumes", "space_group": "R3m", "cell": {"a": 7.742, "c": 9.627}, "sites": [["Fr", "3a", 0, 0, 0], ["Ge", "3a", 0, 0, 0.4799], ["Cl", "9b", 0.1517, 0.8483, 0.3473]]}}, "notes_on_the_results": {"notes": ["Through its 6 Cl, Ge shares corners with 6 Ge (Ge–Cl–Ge 175°). That count leaves out Fr.", "The formation energy is relative to bcc Fr (a calculated form, as the solid has never been made), diamond Ge and Cl₂ molecules.", "Another structure of this formula, one built by analogy with a form of KGeCl₃, in space group R3c, lies 1 meV per atom above the crystal, which counts as a tie, and has nearly the same volume.", "The relaxed crystal is itself among the listed phases, one built by analogy with a form of CsGeCl₃.", "No moments survive from a start with parallel spins.", "The band gap is direct, at the zone-boundary point k = (0, 1, 0.5). Here k is in the reciprocal axes of the conventional cell."]}, "run_times": {"relaxation_and_ground_state": ["The learned potential PET-MAD, first guess at the structure, which DFT may not use (5 atoms): 13 s on 4 vCPUs (Intel Xeon).", "r²SCAN+rVV10 single point, 3 runs (5 atoms): from 7 s (54 k-points) to 22 s (54 k-points, spin-polarised) on 4 vCPUs (AMD EPYC), summing to 44 s.", "r²SCAN+rVV10 relaxation (5 atoms, 54 k-points, 6 steps): 45 s on 4 vCPUs (AMD EPYC).", "r²SCAN+rVV10 single point with band energies, 2 runs (5 atoms, 54 k-points): 8 s (bands at 17 k-points) and 20 s (bands at 69 k-points) on 4 vCPUs (AMD EPYC).", "r²SCAN+rVV10+SOC single point with band energies (5 atoms, 54 k-points, bands at 7 k-points): 37 s on 4 vCPUs (AMD EPYC).", "Together these used 11 vCPU-minutes."]}}